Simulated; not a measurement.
{"property": "segregation of a dopant, solute or vacancy to a planar fault", "host": "GaP", "host_structure": "zinc-blende", "fault": "antiphase boundary on (1 1 0)", "guest": "Ge on a site of Ga, at a charge of +1", "series": ["Guests on sites of Ga at the antiphase boundary on (1 1 0) in zinc-blende GaP"], "definition": "A segregation energy is that of the cell with the guest at a site, less that with it at the reference, 8.7 Å from the fault's middle. A negative one means that the fault binds the guest. The two elements change places across the boundary, so that as built like atoms bond, as many of each. As the clean fault relaxed, its two sides moved 0.4 Å sideways from the ideal structure's. The cell has a uniform background of opposite charge, and no free carriers. The record is for this charge alone, which needn't be the stable one.", "method": "r²SCAN, with plane waves and PAW, in a fixed periodic cell of 216 sites, in which the faults lie 17 Å apart and the guest 10.9 Å from its images. The learned potential PET-MAD, which knows no charge, relaxed 20 starts, with the guest or its neighbours pushed off each site. r²SCAN relaxed every atom, from each ideal site, shaken and without symmetry. The plane waves faded out smoothly about a cutoff of 360 eV, with Gaussian smearing of 0.01 eV, and energies are taken to zero width. The k-mesh was 2×2×1, shifted off Γ. The DFT code's search for lower electronic states ran on each final structure, and included magnetic ones. HSE06 and PBEsol repeated the main sites as single points on r²SCAN's structures, at 300 and 300 eV. The structures were scaled by 0.998 for PBEsol, which brings the pure host to that functional's own volume. There is no spin–orbit coupling, and no vibration or temperature. Neighbours are listed out to 2.88 Å, or to 1.22 times the nearest one's distance if that is more.", "known_errors": "No segregation energy has been checked against a measurement. Wider or longer cells moved ten guests' energies by 0.003 eV (3%) on average, and at most by 0.019. A search with about three times the starts, and harder shakes, changed one of 32 cases drawn at random by over 0.01 eV: an interstitial H, by 0.08. None of those guests had a lone pair.", "doubts": ["Some of these results are doubtful; see the notes after them."], "segregation_energy_on_the_site_nearest_the_fault's_middle_eV": {"r2SCAN": -0.405, "HSE06": -0.412, "PBEsol": -0.349}, "agreement": "The methods agree on the sign. They span 0.063, or 16% of their mean size.", "sites": [{"height_ang": -0.93, "segregation_energy_eV": {"r2SCAN": -0.405, "HSE06": -0.412, "PBEsol": -0.349}, "r2SCAN": {"without_the_guest": {"neighbours_ang": "1 P at 2.354, 2 P at 2.389, 1 Ga at 2.413", "bader_charge_e": 0.64}, "neighbours_ang": "1 P at 2.344, 2 P at 2.387, 1 Ga at 2.478", "move_off_the_site_ang": 0.01, "bader_charge_e": 0.46, "gap_on_a_mesh_that_misses_the_band_edges_eV": 1.32}}, {"height_ang": -2.88, "segregation_energy_eV": {"r2SCAN": 0.053, "HSE06": 0.064, "PBEsol": 0.05}, "r2SCAN": {"without_the_guest": {"neighbours_ang": "2 P at 2.357, 1 P at 2.374, 1 P at 2.399", "bader_charge_e": 0.92}, "neighbours_ang": "2 P at 2.353, 1 P at 2.362, 1 P at 2.400", "move_off_the_site_ang": 0.0, "bader_charge_e": 0.75, "gap_on_a_mesh_that_misses_the_band_edges_eV": 1.18}}, {"height_ang": -4.85, "segregation_energy_eV": {"r2SCAN": -0.031}, "r2SCAN": {"without_the_guest": {"neighbours_ang": "1 P at 2.346, 1 P at 2.353, 2 P at 2.361", "bader_charge_e": 0.92}, "neighbours_ang": "1 P at 2.338, 1 P at 2.345, 2 P at 2.356", "move_off_the_site_ang": 0.01, "bader_charge_e": 0.77, "gap_on_a_mesh_that_misses_the_band_edges_eV": 1.38}}, {"height_ang": -6.75, "segregation_energy_eV": {"r2SCAN": 0.036}, "r2SCAN": {"without_the_guest": {"neighbours_ang": "2 P at 2.360, 2 P at 2.369", "bader_charge_e": 0.92}, "neighbours_ang": "3 P at 2.355, 1 P at 2.360", "move_off_the_site_ang": 0.0, "bader_charge_e": 0.77, "gap_on_a_mesh_that_misses_the_band_edges_eV": 1.34}}, {"height_ang": 8.69, "role": "the reference", "stands_at_eV": 0.0, "r2SCAN": {"without_the_guest": {"neighbours_ang": "2 P at 2.354, 2 P at 2.361", "bader_charge_e": 0.92}, "neighbours_ang": "2 P at 2.345, 2 P at 2.356", "move_off_the_site_ang": 0.01, "bader_charge_e": 0.77, "gap_on_a_mesh_that_misses_the_band_edges_eV": 1.47}}], "clean_fault_r2SCAN": {"energy_mJ_per_m2": 581, "expansion_along_the_normal_ang": 0.022, "volume_for_each_site_ang3": 20.28}, "perfect_crystal_r2SCAN": {"space_group": "F-43m (216)", "unstrained_cell_to_which_the_indices_refer": {"a_ang": 5.452, "b_ang": 5.452, "c_ang": 5.452, "alpha": 90.0, "beta": 90.0, "gamma": 90.0}, "bulk_modulus_at_fixed_shape_and_sites_GPa": 88, "unstrained_gap_eV": 1.85}, "structures_r2SCAN": {"about": "The atoms are those nearest the guest, in Å from it, with z along the fault's normal.", "cell_ang": [[0.0, 10.904, 0.0], [-11.565, 0.0, 0.0], [0.0, 0.0, 34.74]], "at_a_height_of_-0.93_ang": ["Ge 0.000 0.000 0.000", "P 0.000 -1.222 -2.000", "P 1.926 1.410 -0.053", "P -1.925 1.410 -0.053", "Ga 0.000 -1.580 1.909", "P -1.916 2.495 1.885", "P 1.917 2.495 1.885", "Ga 1.952 -2.595 -1.959", "Ga -1.951 -2.595 -1.959", "P 0.000 -0.283 3.849", "Ga 3.874 -0.021 -0.014", "Ga -3.874 -0.021 -0.014", "Ga 0.000 0.146 -3.946", "Ga 1.916 2.869 -1.996", "Ga -1.916 2.869 -1.996", "P 1.939 -2.946 1.868", "P -1.939 -2.946 1.868", "Ga 0.000 3.923 1.844"], "at_the_reference": ["Ge 0.000 0.000 0.000", "P 0.000 1.350 -1.917", "P 0.000 1.350 1.917", "P 1.922 -1.361 0.000", "P -1.922 -1.362 0.000", "Ga 0.000 -0.032 -3.860", "Ga 0.000 -0.032 3.860", "Ga -1.952 2.730 1.929", "Ga 1.952 2.730 -1.929", "Ga 1.952 2.730 1.929", "Ga -1.952 2.729 -1.929", "Ga 3.873 0.027 0.000", "Ga -3.873 0.027 0.000", "Ga 1.916 -2.735 -1.967", "Ga 1.916 -2.735 1.967", "Ga -1.916 -2.735 -1.967", "Ga -1.916 -2.735 1.967"]}, "notes_on_the_results": {"doubts": ["The two farthest sites differ by 0.036 eV, or 9% of the largest energy near the fault, so the reference is that uncertain."]}, "run_times": ["r²SCAN relaxation of the perfect crystal, in the DFT code (2 atoms): 7 s on 8 vCPUs (AMD EPYC).", "a search of a boundary's structures on the learned potential PET-MAD (36 atoms): 35 s on 16 vCPUs (Intel Xeon).", "r²SCAN relaxation of a fault, with single points of it and of the perfect crystal, in the DFT code (36 atoms): 195 s on 16 vCPUs (AMD EPYC).", "a search of a guest's sites and forms on the learned potential PET-MAD (216 atoms): 78 s on 16 vCPUs (Intel Xeon).", "r²SCAN runs of the wide cell without a guest, in the DFT code, 2 runs (216 atoms): 21 to 112 s each on 16 vCPUs (AMD EPYC).", "r²SCAN relaxation and single point of a guest at one site, in the DFT code, 5 runs (216 atoms): 332 to 543 s each on 16 vCPUs (AMD EPYC).", "HSE06 single points on r²SCAN's structures, in the DFT code (216 atoms): 45 s on one H200.", "PBEsol search for the perfect crystal's volume, in the DFT code (2 atoms): 5 s on 8 vCPUs (AMD EPYC).", "PBEsol single points on r²SCAN's structures, in the DFT code, 3 runs (216 atoms): 132 to 263 s each on 16 vCPUs (AMD EPYC)."]}